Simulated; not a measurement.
{"material": "Pm-3m CoAl(110) on Pnma YScO₃(001)", "family": "metals on semiconductors and insulators", "design": {"substrate": "YScO3", "film": "CoAl", "fit": 1}, "method": "One abrupt interface between two stoichiometric slabs in vacuum, at 0 K, with the film strained to the substrate. Indices are on the axes of each space group's standard setting. Each crystal was relaxed beforehand in r²SCAN+rVV10 in VASP. The learned potential PET-MAD ranked its faces and endings, and with D3 chose the arrangement, and but for magnetic metals and some other magnets set the film's thinning and inner displacements and each slab's far face, which DFT holds as they are. r²SCAN+rVV10 in our DFT code (PAW, 480 eV, dipole correction) relaxed up to 6 Å on each side of the interface, and the same atoms of each slab alone, for up to three pairs of endings. The values are those of the pair with the highest work of separation less the cost of its two cuts, which is the potential's less what the bare slabs gain in DFT. Band edges are those of the unstrained bulk crystals in HSE06, plus any spin–orbit shift from r²SCAN in VASP, lined up by the atoms' potentials in each slab's middle, and followed to the interface along any field there.", "check_against_measurements": {"summary": "The barriers were compared with published measurements on 249 pairs, whatever face was measured and with a pair's two barriers related by its measured gap, and were 0.45 eV off for electrons and 0.53 for holes (root mean square), with the largest misses on wide gaps. Their differences between two substrates under one metal beat predicting none, though for electrons only narrowly without the gaps of over 5 eV, but those between two metals on one substrate didn't: they were 0.44 eV off against 0.38, though 70% of those measured at 0.2 eV or more had the right sign. The works were compared with those of 62 pairs, mostly from liquid drops on ceramics or glass and then raised by 28% (the median by which the solid metals' calculated surface energies exceed their liquids' measured surface tensions), and were 0.76 J/m² too high on average, most of all on nitrides, SiC and diamond, and their differences were worse than predicting none (1.04 against 0.54 J/m²). The dipole is unchecked. Where two metals' barriers were calculated to differ by 0.65 eV or more, the measured difference was typically a third of that, so a ranking of metals is the calculation's, and may not hold in real contacts. The 25 electron barriers that were calculated at 0.6 eV or less, with 1.5 eV or more for holes, were 0.5 eV too low on average. About a fifth of the library was added after this comparison: most of its magnets, ordered alloys and semimetals, every crystal of over 24 atoms, and those with Pr, Nd or a noble gas. Eleven electron barriers with those metals, seven of them Cr's, were then 0.77 eV off, or 0.43 without Cr on BN, which was 2.2 eV too low. Three more were stopped unfinished.", "properties": {"electron barrier": {"bar": "missed, with an error in a change of substrate of 0.63 eV, against a bar of 0.40 and 1.31 for predicting no change", "least_change_taken_as_resolved": "0.65 eV"}, "hole barrier": {"bar": "missed, with an error in a change of substrate of 0.80 eV, against a bar of 0.40 and 1.71 for predicting no change", "least_change_taken_as_resolved": "0.8 eV"}}, "failed": {"a barrier's change between two metals on one substrate": "an error of 0.44 eV, against a bar of 0.40 and 0.38 for predicting no change", "work of separation": "an error in a change of 1.04 J/m², against a bar of 0.45 and 0.54 for predicting no change"}}, "known_limit": "Against measurements of liquid metals on crystals with a gap, this method's works of separation did worse than predicting no change. They are those of ideal, clean faces, and can be many times the measured ones, above all on diamond, SiC and nitrides.", "warnings": ["Nothing tests how far the two crystals would react in time, or whether this interface could be grown. Other faces, endings or oxygen contents can give very different values."], "substrate": {"formula": "YScO3", "space_group": "Pnma", "lattice_lengths_A": [5.715, 7.888, 5.417], "face": "(001)", "cells_in_the_ending": 1, "outer_planes_before_relaxing": "O₂, O at 0.3 Å, Y₂Sc₂ at 1.0 Å, O at 1.7 Å", "on_the_relaxed_bare_face": "each element's outermost atom lies at a depth of 0.0 Å for O, 0.7 Å for Y and 0.8 Å for Sc", "hse06_gap_eV": 6.3, "r2scan_rvv10_gap_without_spin_orbit_coupling_eV": 5.03, "spin_orbit_coupling_included": true, "bare_ionisation_energy_eV": 6.72, "bare_electron_affinity_eV": 0.42}, "film": {"formula": "CoAl", "space_group": "Pm-3m", "lattice_lengths_A": [2.817, 2.817, 2.817], "face": "(110)", "cells_in_the_ending": 1, "outer_planes_before_relaxing": "CoAl, CoAl at 2.0 Å", "on_the_relaxed_bare_face": "each element's outermost atom lies at a depth of 0.0 Å for Al and 0.2 Å for Co", "note": "The lattice lengths are the unstrained crystal's, and the bare levels the strained film's.", "bare_work_function_eV": 4.98}, "fit": "4 cells of CoAl(110) on 1 of YScO₃(001), with [001] along [100], in 45.1 Å² and 118 atoms; the film is strained by +1.5% and −1.0% in the plane and −0.1% along its normal", "values": {"electron_barrier_eV": 3.2, "hole_barrier_eV": 3.1, "work_of_separation_J_per_m2": 1.83, "shortest_distance_across_A": 1.82, "interface_dipole_eV": 1.36}, "standard_errors": {}, "definitions": {"electron_barrier_eV": "The substrate's conduction edge less the Fermi level.", "hole_barrier_eV": "The Fermi level less the substrate's valence edge.", "work_of_separation_J_per_m2": "The energy to part the interface into two relaxed slabs, with the film still strained.", "shortest_distance_across_A": "The shortest distance between an atom of the substrate and one of the film.", "interface_dipole_eV": "How far joining raises the film's levels against the substrate's, from where a common vacuum level puts them."}, "search": ["the learned potential PET-MAD, with D3's dispersion, relaxed 32 placings, and has a work of separation of 1.92 J/m² for this one", "YScO₃ ends, before relaxing and in one cell of its face, in O₂, O at 0.3 Å, Y₂Sc₂ at 1.0 Å, O at 1.7 Å", "CoAl ends, before relaxing and in one cell of its face, in CoAl, CoAl at 2.0 Å"], "other_endings": [], "bonding": "shortest distance across 1.82 Å (Al–O, the film's atom first); contacts within 1.17 times their covalent radii and 0.7 Å of both atoms' shortest: Al–O 4.4 per nm² at 1.82 Å, Co–O 2.2 per nm² at 2.02 Å, Co–Y 4.4 per nm² at 2.77–2.98 Å, Al–Sc 4.4 per nm² at 3.12 Å", "structure": {"cell_A": [[5.715, 0.0, 0.0], [0.0, 7.888, 0.0], [0.0, 0.0, 43.2]], "symbols": "O O O Y Sc Sc Y O O O O O O Y Sc Sc Y O O O O O O Y Sc Sc Y O O O O O O Y Sc Sc Y O O O O O O Y Sc Sc Y O O O O O O Y Sc Sc Y O O O O O O Y Sc Sc Y O O O Co Al Co Al Co Al Co Al Co Al Co Al Co Al Co Al Co Al Co Al Co Al Co Al Co Al Co Al Co Al Co Al Co Al Co Al Co Al Co Al Co Al Co Al Co Al Co Al", "substrate_atoms": 70, "positions_from_the_learned_potential_A": [[2.09, 3.76, 6.72], [2.09, 0.18, 6.72], [0.33, 5.92, 6.99], [3.08, 1.97, 7.46], [0.22, 7.85, 7.51], [0.22, 3.98, 7.5], [2.61, 5.92, 7.49], [5.35, 1.97, 7.75], [4.06, 4.49, 8.57], [4.07, 7.34, 8.58], [1.08, 4.36, 9.26], [1.09, 7.46, 9.26], [2.53, 1.97, 9.53], [5.36, 5.91, 10.04], [2.9, 7.87, 10.21], [2.9, 3.96, 10.21], [0.38, 1.97, 10.32], [3.2, 5.92, 10.91], [4.61, 3.38, 11.25], [4.61, 0.57, 11.25], [1.76, 3.41, 11.88], [1.76, 0.53, 11.88], [0.33, 5.92, 12.2], [3.22, 1.97, 12.8], [0.0, 0.0, 12.91], [0.0, 3.94, 12.91], [2.49, 5.92, 13.01], [5.39, 1.97, 13.61], [3.96, 4.48, 13.93], [3.96, 7.36, 13.93], [1.1, 4.48, 14.59], [1.1, 7.36, 14.59], [2.53, 1.97, 14.91], [5.35, 5.92, 15.51], [2.86, 0.0, 15.62], [2.86, 3.94, 15.62], [0.36, 1.97, 15.72], [3.18, 5.92, 16.32], [4.61, 3.41, 16.64], [4.61, 0.53, 16.64], [1.76, 3.41, 17.3], [1.76, 0.53, 17.3], [0.33, 5.92, 17.62], [3.22, 1.97, 18.22], [0.0, 0.0, 18.32], [0.0, 3.94, 18.32], [2.49, 5.92, 18.43], [5.39, 1.97, 19.03], [3.96, 4.48, 19.35], [3.96, 7.36, 19.35], [1.13, 4.49, 19.99], [1.13, 7.35, 19.99], [2.54, 1.97, 20.35], [5.35, 5.91, 20.91], [2.86, 0.01, 21.04], [2.86, 3.93, 21.04], [0.38, 1.97, 21.1], [3.18, 5.92, 21.72], [4.72, 3.54, 21.9], [4.72, 0.4, 21.91], [1.71, 3.42, 22.76], [1.7, 0.52, 22.75], [0.31, 5.92, 23.14], [2.97, 1.97, 23.99], [5.58, 0.02, 23.65], [5.58, 3.92, 23.64], [2.5, 5.91, 23.79], [5.26, 1.97, 24.33], [3.75, 4.22, 24.5], [3.74, 7.61, 24.49], [2.48, 7.88, 36.33], [3.91, 1.97, 36.48], [2.48, 1.96, 34.4], [3.91, 7.88, 34.44], [2.48, 7.88, 32.45], [3.91, 1.96, 32.45], [2.49, 1.96, 30.47], [3.91, 7.89, 30.47], [2.5, 7.89, 28.51], [3.94, 1.96, 28.44], [2.46, 1.96, 26.65], [3.87, 7.82, 26.3], [2.48, 3.94, 36.33], [3.91, 5.91, 36.48], [2.48, 5.91, 34.4], [3.91, 3.94, 34.44], [2.48, 3.94, 32.45], [3.91, 5.91, 32.45], [2.49, 5.91, 30.49], [3.91, 3.93, 30.47], [2.5, 3.93, 28.51], [3.93, 5.91, 28.48], [2.38, 5.91, 26.72], [3.87, 4.0, 26.31], [5.34, 7.88, 36.33], [1.05, 1.97, 36.48], [5.34, 1.96, 34.4], [1.05, 7.88, 34.44], [5.34, 7.88, 32.45], [1.05, 1.96, 32.45], [5.33, 1.96, 30.47], [1.05, 7.89, 30.47], [5.32, 0.01, 28.48], [1.03, 1.96, 28.49], [5.36, 1.96, 26.34], [1.09, 0.01, 26.52], [5.34, 3.94, 36.33], [1.05, 5.91, 36.48], [5.34, 5.91, 34.4], [1.05, 3.94, 34.44], [5.34, 3.94, 32.45], [1.05, 5.91, 32.45], [5.33, 5.91, 30.49], [1.05, 3.93, 30.47], [5.32, 3.92, 28.48], [1.03, 5.91, 28.56], [5.45, 5.91, 26.62], [1.09, 3.92, 26.52]], "relaxed_positions_A": [[2.09, 3.76, 6.72], [2.09, 0.18, 6.72], [0.33, 5.92, 6.99], [3.08, 1.97, 7.46], [0.22, 7.85, 7.51], [0.22, 3.98, 7.5], [2.61, 5.92, 7.49], [5.35, 1.97, 7.75], [4.06, 4.49, 8.57], [4.07, 7.34, 8.58], [1.08, 4.36, 9.26], [1.09, 7.46, 9.26], [2.53, 1.97, 9.53], [5.36, 5.91, 10.04], [2.9, 7.87, 10.21], [2.9, 3.96, 10.21], [0.38, 1.97, 10.32], [3.2, 5.92, 10.91], [4.61, 3.38, 11.25], [4.61, 0.57, 11.25], [1.76, 3.41, 11.88], [1.76, 0.53, 11.88], [0.33, 5.92, 12.2], [3.22, 1.97, 12.8], [0.0, 0.0, 12.91], [0.0, 3.94, 12.91], [2.49, 5.92, 13.01], [5.39, 1.97, 13.61], [3.96, 4.48, 13.93], [3.96, 7.36, 13.93], [1.1, 4.48, 14.59], [1.1, 7.36, 14.59], [2.53, 1.97, 14.91], [5.35, 5.92, 15.51], [2.86, 0.0, 15.62], [2.86, 3.94, 15.62], [0.36, 1.97, 15.72], [3.18, 5.92, 16.32], [4.61, 3.41, 16.64], [4.61, 0.53, 16.64], [1.76, 3.41, 17.3], [1.76, 0.53, 17.3], [0.33, 5.92, 17.62], [3.22, 1.97, 18.22], [0.0, 0.0, 18.32], [0.0, 3.94, 18.32], [2.49, 5.92, 18.43], [5.39, 1.97, 19.03], [3.96, 4.48, 19.35], [3.96, 7.36, 19.35], [1.13, 4.48, 19.99], [1.13, 7.35, 19.99], [2.55, 1.97, 20.34], [5.36, 5.92, 20.92], [2.87, 0.02, 21.04], [2.87, 3.92, 21.03], [0.39, 1.97, 21.11], [3.18, 5.92, 21.7], [4.72, 3.53, 21.92], [4.71, 0.42, 21.92], [1.72, 3.42, 22.75], [1.72, 0.52, 22.74], [0.33, 5.91, 23.12], [3.02, 1.97, 23.95], [5.61, 0.02, 23.65], [5.61, 3.92, 23.65], [2.52, 5.91, 23.76], [5.27, 1.97, 24.34], [3.76, 4.22, 24.5], [3.76, 7.6, 24.49], [2.45, 7.88, 36.38], [3.87, 1.97, 36.54], [2.45, 1.96, 34.45], [3.87, 7.88, 34.5], [2.45, 7.88, 32.5], [3.87, 1.97, 32.51], [2.45, 1.97, 30.51], [3.87, 7.89, 30.51], [2.46, 7.88, 28.56], [3.9, 1.97, 28.47], [2.45, 1.97, 26.67], [3.82, 7.79, 26.31], [2.45, 3.94, 36.38], [3.87, 5.91, 36.54], [2.45, 5.91, 34.45], [3.87, 3.94, 34.5], [2.45, 3.94, 32.5], [3.87, 5.91, 32.51], [2.46, 5.91, 30.54], [3.87, 3.93, 30.51], [2.46, 3.94, 28.56], [3.87, 5.91, 28.49], [2.28, 5.91, 26.73], [3.82, 4.03, 26.31], [5.3, 7.88, 36.38], [1.02, 1.97, 36.54], [5.3, 1.96, 34.45], [1.02, 7.88, 34.5], [5.3, 7.88, 32.5], [1.02, 1.97, 32.51], [5.3, 1.97, 30.51], [1.02, 7.89, 30.51], [5.28, 0.0, 28.51], [1.0, 1.97, 28.51], [5.31, 1.97, 26.36], [1.05, 0.04, 26.55], [5.3, 3.94, 36.38], [1.02, 5.91, 36.54], [5.3, 5.91, 34.45], [1.02, 3.94, 34.5], [5.3, 3.94, 32.5], [1.02, 5.91, 32.51], [5.29, 5.91, 30.53], [1.02, 3.93, 30.51], [5.28, 3.93, 28.51], [1.0, 5.91, 28.62], [5.44, 5.91, 26.67], [1.05, 3.89, 26.56]], "largest_force_eV_per_A": 0.024}, "run_times": ["structure search with the learned potential PET-MAD and D3 (118 atoms): 201 s on 16 vCPUs (AMD EPYC).", "r²SCAN+rVV10 potentials and edges of a bulk crystal in our DFT code (20 atoms): 13 s on 16 vCPUs (AMD EPYC).", "HSE06 band edges of a bulk crystal in our DFT code (20 atoms): 14 s on 60 vCPUs (AMD EPYC).", "r²SCAN+rVV10 relaxation of a slab in our DFT code, 3 runs (48 to 118 atoms): 39 to 281 s each on 16 vCPUs (AMD EPYC, Intel Xeon).", "r²SCAN+rVV10 single point of a slab in our DFT code, 3 runs (48 to 118 atoms): 50 to 228 s each on 16 vCPUs (AMD EPYC, Intel Xeon)."]}